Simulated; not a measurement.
{"series": "Ions by the loss of X from InClX, in the gas", "what_changes": "the ligand X", "about": "These values are gathered from the members' own records, and the series may have further members that aren't given here. A pair of members is compared in the methods that have both. The methods disagree on it if two put it in opposite orders, each by more than any stated margin, and it's otherwise too close to tell if one is within that margin. Signs are counted likewise. A percentage is null where the mean size is within the margin. Agreement between methods doesn't show that they're right.", "quantities": [{"quantity": "the threshold at 0 K of dissociative attachment, with the electron on what is lost, in eV", "methods_and_checks": ["A threshold is the least energy that an electron has to bring for the parts at rest, with no barrier or resonance calculated, and a negative one means that the step gives out energy. Single points in PySCF, in a triple-zeta basis with diffuse functions (quadruple zeta for CCSD(T)), on ωB97X-D3(BJ) structures, with a shared spin–orbit shift and, unless the value is vertical, zero-point energy. A member may never have been made. Each ion has the lowest form that any start reached. Other isomers weren't searched for, and may lie lower. Thresholds of attachment aren't checked against measurements."], "members": [{"member": "e⁻ + InHCl → InCl + H⁻ (X = H)", "ωB97M-V": 0.05, "PBE0-D3(BJ)": 0.2, "r²SCAN-D4": 0.24, "B2GP-PLYP-D3(BJ)": 0.13, "CCSD(T)": 0.0}, {"member": "e⁻ + InMeCl → InCl + CH3⁻ (X = Me)", "ωB97M-V": 0.55, "PBE0-D3(BJ)": 0.69, "r²SCAN-D4": 0.7, "B2GP-PLYP-D3(BJ)": 0.53, "CCSD(T)": 0.47}, {"member": "e⁻ + InEtCl → InCl + C2H5⁻ (X = Et)", "ωB97M-V": 0.69, "PBE0-D3(BJ)": 0.85, "r²SCAN-D4": 0.87, "B2GP-PLYP-D3(BJ)": 0.72, "CCSD(T)": 0.63}, {"member": "e⁻ + InFCl → InCl + F⁻ (X = F)", "ωB97M-V": -0.63, "PBE0-D3(BJ)": -0.56, "r²SCAN-D4": -0.4, "B2GP-PLYP-D3(BJ)": -0.76, "CCSD(T)": -0.69}, {"member": "e⁻ + InCl2 → InCl + Cl⁻ (X = Cl)", "ωB97M-V": -1.71, "PBE0-D3(BJ)": -1.6, "r²SCAN-D4": -1.52, "B2GP-PLYP-D3(BJ)": -1.75, "CCSD(T)": -1.76}, {"member": "e⁻ + InClBr → InCl + Br⁻ (X = Br)", "ωB97M-V": -1.91, "PBE0-D3(BJ)": -1.78, "r²SCAN-D4": -1.72, "B2GP-PLYP-D3(BJ)": -1.9, "CCSD(T)": -1.97}, {"member": "e⁻ + InClI → InCl + I⁻ (X = I)", "ωB97M-V": -2.15, "PBE0-D3(BJ)": -2.0, "r²SCAN-D4": -1.97, "B2GP-PLYP-D3(BJ)": -2.07, "CCSD(T)": -2.21}, {"member": "e⁻ + InCl(NH2) → InCl + NH2⁻ (X = NH2, amido)", "ωB97M-V": 0.26, "PBE0-D3(BJ)": 0.39, "r²SCAN-D4": 0.44, "B2GP-PLYP-D3(BJ)": 0.2, "CCSD(T)": 0.16}, {"member": "e⁻ + InCl(NMe2) → InCl + NMe2⁻ (X = NMe2, dimethylamido)", "ωB97M-V": 0.04, "PBE0-D3(BJ)": 0.13, "r²SCAN-D4": 0.13, "B2GP-PLYP-D3(BJ)": 0.07, "CCSD(T)": -0.02}, {"member": "e⁻ + InCl(NEtMe) → InCl + NEtMe⁻ (X = NEtMe, ethylmethylamido)", "ωB97M-V": -0.06, "PBE0-D3(BJ)": 0.03, "r²SCAN-D4": 0.05, "B2GP-PLYP-D3(BJ)": -0.03, "CCSD(T)": -0.12}, {"member": "e⁻ + InCl(NEt2) → InCl + NEt2⁻ (X = NEt2, diethylamido)", "ωB97M-V": -0.12, "PBE0-D3(BJ)": -0.03, "r²SCAN-D4": -0.02, "B2GP-PLYP-D3(BJ)": -0.09, "CCSD(T)": -0.2}, {"member": "e⁻ + InCl(OH) → InCl + OH⁻ (X = OH, hydroxo)", "ωB97M-V": -0.09, "PBE0-D3(BJ)": 0.02, "r²SCAN-D4": 0.13, "B2GP-PLYP-D3(BJ)": -0.19, "CCSD(T)": -0.19}, {"member": "e⁻ + InCl(OMe) → InCl + OCH3⁻ (X = OMe, methoxo)", "ωB97M-V": -0.49, "PBE0-D3(BJ)": -0.42, "r²SCAN-D4": -0.31, "B2GP-PLYP-D3(BJ)": -0.5, "CCSD(T)": -0.51}, {"member": "e⁻ + InCl(OEt) → InCl + OEt⁻ (X = OEt, ethoxo)", "ωB97M-V": -0.56, "PBE0-D3(BJ)": -0.5, "r²SCAN-D4": -0.41, "B2GP-PLYP-D3(BJ)": -0.58, "CCSD(T)": -0.6}, {"member": "e⁻ + InCl(OiPr) → InCl + OiPr⁻ (X = OiPr, isopropoxo)", "ωB97M-V": -0.61, "PBE0-D3(BJ)": -0.53, "r²SCAN-D4": -0.45, "B2GP-PLYP-D3(BJ)": -0.62, "CCSD(T)": -0.65}, {"member": "e⁻ + InCl(OtBu) → InCl + OtBu⁻ (X = OtBu, tert-butoxo)", "ωB97M-V": -0.63, "PBE0-D3(BJ)": -0.54, "r²SCAN-D4": -0.47, "B2GP-PLYP-D3(BJ)": -0.63, "CCSD(T)": -0.68}], "agreement": {"margin": 0.05, "all methods": {"on_each_member's_sign": {"agree": 11, "disagree": 1, "too_close_to_tell": 4}, "on_each_pair's_order": {"agree": 110, "disagree": 3, "too_close_to_tell": 7}}, "PBE0-D3(BJ) against ωB97M-V": {"on_each_member's_sign": {"agree": 11, "disagree": 0, "too_close_to_tell": 5}, "on_each_pair's_order": {"agree": 112, "disagree": 0, "too_close_to_tell": 8}, "mean_difference": 0.107, "mean_absolute_difference_as_percent_of_the_mean_size": 16.3, "mean_absolute_difference_in_changes_between_members_as_percent_of_their_mean_size": 4.1}, "r²SCAN-D4 against ωB97M-V": {"on_each_member's_sign": {"agree": 11, "disagree": 1, "too_close_to_tell": 4}, "on_each_pair's_order": {"agree": 111, "disagree": 0, "too_close_to_tell": 9}, "mean_difference": 0.166, "mean_absolute_difference_as_percent_of_the_mean_size": 25.2, "mean_absolute_difference_in_changes_between_members_as_percent_of_their_mean_size": 4.8}, "B2GP-PLYP-D3(BJ) against ωB97M-V": {"on_each_member's_sign": {"agree": 13, "disagree": 0, "too_close_to_tell": 3}, "on_each_pair's_order": {"agree": 112, "disagree": 0, "too_close_to_tell": 8}, "mean_difference": -0.00625, "mean_absolute_difference_as_percent_of_the_mean_size": 6.4, "mean_absolute_difference_in_changes_between_members_as_percent_of_their_mean_size": 7.0}, "CCSD(T) against ωB97M-V": {"on_each_member's_sign": {"agree": 14, "disagree": 0, "too_close_to_tell": 2}, "on_each_pair's_order": {"agree": 113, "disagree": 0, "too_close_to_tell": 7}, "mean_difference": -0.0606, "mean_absolute_difference_as_percent_of_the_mean_size": 9.2, "mean_absolute_difference_in_changes_between_members_as_percent_of_their_mean_size": 2.5}}}]}